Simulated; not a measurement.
{"property": "nucleation of a metal on a surface: a small cluster, flat against heaped", "metal": "Al", "atoms": 3, "substrate": "bare β-Si₃N₄(0001)", "series": ["Al clusters on bare β-Si₃N₄(0001), by the number of atoms", "Clusters of 3 atoms on bare β-Si₃N₄(0001), by the metal", "Clusters of 3 Al atoms, by the substrate"], "slab": "The slab was cut from the bulk crystal, with five atomic planes. Its lowest layers are held at the bulk's places, and their cut bonds are capped with H. Its top was annealed with the learned potential PET-MAD-S 1.6, and r²SCAN+rVV10 then chose among several forms. Its cell has 123 atoms. This is the cleaved face, whose threefold Si and twofold N atoms have states in the gap. The crystal's own narrow channels run straight through the slab, to its held back. So a structure in which the slab's atoms have moved far can count some of that gain as binding.", "method": "Plane-wave PAW DFT, with a dipole correction, a 2×2 k-mesh and 0.03 eV of Gaussian smearing, from which the energies are extrapolated to none. r²SCAN+rVV10 (cutoff 510 eV) chose the structures. PBEsol (510 eV) and rev-vdW-DF2 (510 eV) relaxed those again wherever they give a value, with no wider search. All are on r²SCAN+rVV10's lattice. In the DFT code each final energy had a search for lower electronic states with collinear spins, which doesn't try every magnetic order. There is no spin–orbit, zero-point or thermal term, and no vibrations were calculated. The free atom is in each method's lowest state, which needn't be the real atom's.", "search": "The learned potentials PET-MAD-S v1.6.0 and PET-OMat-S v1.0.0 (with D3) and a third one relaxed 370 random, grown and altered starts, and any that split or came within 4.3 Å of its periodic image was dropped. r²SCAN+rVV10 at 450 eV on a 1×1 k-mesh shifted off Γ began to relax 13 of their low structures, and went on with 5, of which 2 had the full settings. A potential also chose some of the relaxations' steps, but every structure here ends on DFT's own forces (at most 0.06 eV/Å, or 0.08 in the other relaxed methods).", "definitions": "A cluster is heaped if an atom sits on top of others, or stands over 1.2 Å above one and clearly further from the slab, so an upright one counts. Any other is called flat, and can be tilted, puckered or even three-dimensional. Either may be a saddle. One under which a bond of the slab has parted counts apart, as reacted. Reactions, alloying and defects weren't searched for. But for their difference, the energies are of the lower of flat and heaped, and a positive binding is a gain.", "known_errors": "This method missed our own marks against measurements. In r²SCAN+rVV10, dimers' binding on metals had a median error of 47% (0.09 eV; always guessing the measured median gives 34%), too strong in 6 of 14, with the right sign in 10 of 11 changes over 0.1 eV. Lone atoms' binding, nearly all on metals, had a median error of 26% (0.53 eV; always guessing the measured median gives 15%), too strong in 21 of 26, with the right sign in 48 of 62 changes over 0.1 eV. Whether the flat cluster of six is the lower gave the observed wetting in 50 of 59 pairs, and wrongly said 'wets' in 9 and 'does not wet' in 0, while guessing that metals alone are wetted gets 50. No nitride, silica or passivated face was among these. A search of twice the effort from another seed, on 25 random pairs of this sort, ended over 0.1 eV lower for 8 of 129 structures and as much higher for 1 (by at most 1.2 eV, or 11% of that one's binding against free atoms). It found 6 forms that the first hadn't, and missed 3. With a denser mesh (and a metal one layer thicker) or a wider sheet, the binding per atom of 12 clusters of four against free atoms moved by at most 0.09 eV (2%). Heaped less flat moved by at most 0.11 eV (10% of its mean size), but for one case whose new search missed the lowest heap, by 2.0 eV.", "doubts": ["Some of these results are doubtful; see the notes after them."], "energies_eV": {"heaped less flat, for the whole cluster (positive if flat is lower)": {"r²SCAN+rVV10": 2.75, "PBEsol": 2.7, "rev-vdW-DF2": 2.55}, "binding per atom, against lone adatoms": {"r²SCAN+rVV10": -0.46, "PBEsol": -0.2, "rev-vdW-DF2": -0.09}, "binding of the last atom, against a lone adatom": {"r²SCAN+rVV10": 0.2, "PBEsol": 0.35, "rev-vdW-DF2": 0.4}, "energy per atom over the bulk metal": {"r²SCAN+rVV10": -0.99, "PBEsol": -0.86, "rev-vdW-DF2": -1.05}, "binding per atom, against free atoms": {"r²SCAN+rVV10": 4.72, "PBEsol": 4.67, "rev-vdW-DF2": 4.4}}, "agreement_on_the_sign": {"heaped less flat, for the whole cluster (positive if flat is lower)": "all 3 methods agree", "binding per atom, against lone adatoms": "all 3 methods agree"}, "structures_in_r²SCAN+rVV10": {"surface_cell_ang": [[13.16, 0.0], [-6.58, 11.4]], "flat": {"shape": "planar", "raised_atoms": 0, "distances_between_neighbours_ang": [2.64, 3.0, 3.08], "each_atom's_nearest_in_the_slab_ang": ["N 1.81", "N 1.84", "N 1.87"], "heights_over_the_clean_slab's_highest_atom_but_H_ang": [1.03, 1.06, 1.24], "largest_move_of_a_slab_atom_but_H_ang": 0.41, "bader_charge_e": 4.07, "atoms'_Hirshfeld_moments_muB": [0.1, 0.0, 0.7], "moment_of_the_cell_muB": 1.0, "highest_filled_and_lowest_empty_level_on_the_mesh_from_the_vacuum_eV": [-4.61, -3.5], "binding_within_the_cluster_lifted_off_and_frozen_eV": 3.74, "binding_of_that_frozen_cluster_to_the_slab_eV": 10.43, "distance_to_its_periodic_image_ang": 10.3, "atoms_from_its_middle_ang": ["Al -0.54 -1.54 -0.08", "Al 1.58 0.04 -0.05", "Al -1.04 1.49 0.13"], "nearest_slab_atoms_ang": ["N -1.82 -1.48 -1.36", "N 2.14 -1.13 -1.34", "N -0.14 2.18 -1.36", "Si 1.58 2.05 -1.32", "Si 1.19 -2.59 -1.33", "Si -2.53 0.11 -1.30", "Si -1.43 -2.38 -2.79", "Si 2.75 -0.34 -2.78", "Si -1.09 2.26 -2.80", "N 2.08 1.28 -2.83", "N 0.31 -2.61 -2.84", "N -2.14 0.88 -2.84"]}, "heaped": {"shape": "planar", "raised_atoms": 1, "distances_between_neighbours_ang": [2.47, 2.64, 3.36], "each_atom's_nearest_in_the_slab_ang": ["Si 3.45", "N 1.84", "N 1.85"], "heights_over_the_clean_slab's_highest_atom_but_H_ang": [3.07, 1.15, 1.23], "largest_move_of_a_slab_atom_but_H_ang": 0.38, "atoms'_Hirshfeld_moments_muB": [0.6, 0.1, 0.2], "moment_of_the_cell_muB": 1.0, "highest_filled_and_lowest_empty_level_on_the_mesh_from_the_vacuum_eV": [-5.06, -3.76], "binding_within_the_cluster_lifted_off_and_frozen_eV": 3.84, "binding_of_that_frozen_cluster_to_the_slab_eV": 7.58, "distance_to_its_periodic_image_ang": 10.1, "atoms_from_its_middle_ang": ["Al -0.29 0.02 1.25", "Al 0.35 -1.68 -0.66", "Al -0.06 1.66 -0.59"], "nearest_slab_atoms_ang": ["N -0.80 -1.47 -2.08", "N 0.91 2.27 -2.04", "Si 2.28 -2.35 -1.99", "Si -1.47 0.11 -1.99", "Si -0.36 -2.33 -3.50", "Si -0.08 2.31 -3.52", "N 1.36 -2.55 -3.52", "Si 2.55 2.25 -2.28", "N -1.08 0.91 -3.52", "N 3.27 -1.03 -2.04"]}}, "lone_adatom": {"binding_against_the_free_atom_eV": {"r²SCAN+rVV10": 5.18, "PBEsol": 4.87, "rev-vdW-DF2": 4.49}, "in_r²SCAN+rVV10": {"each_atom's_nearest_in_the_slab_ang": ["N 1.87, N 1.87, N 1.87"], "heights_over_the_clean_slab's_highest_atom_but_H_ang": [-0.25], "largest_move_of_a_slab_atom_but_H_ang": 0.54, "bader_charge_e": 2.46, "atoms'_Hirshfeld_moments_muB": [0.1], "moment_of_the_cell_muB": 3.0, "highest_filled_and_lowest_empty_level_on_the_mesh_from_the_vacuum_eV": [-5.35, -3.2]}}, "free_atom's_unpaired_electrons": {"r²SCAN+rVV10": 1.0, "PBEsol": 1.0, "rev-vdW-DF2": 1.0, "HSE06+D3(BJ)": 1.0}, "bulk_metal_cohesive_energy_eV": {"r²SCAN+rVV10": 3.74, "PBEsol": 3.81, "rev-vdW-DF2": 3.35}, "clean_slab_in_r²SCAN+rVV10": {"band_edges_from_the_vacuum_on_a_3x3_mesh_through_Gamma_eV": [-6.19, -3.34]}, "other_runs": "Those of the lone adatom, the clean slab and the other references are in this pair's record of two atoms, and each smaller cluster's in its own.", "notes_on_the_results": {"doubts": ["The program questioned the state or energy of the lone adatom in r²SCAN+rVV10 (unconfirmed_state) and the lone adatom in HSE06+D3(BJ) (unconfirmed_state)."]}, "run_times": ["relaxations with a learned potential, and not DFT, 4 runs (126 atoms): 1 to 32 s each on one shared H100.", "search for a cluster's structures on the learned potential PET-MAD-S v1.6.0 (126 atoms): 958 s on 8 vCPUs (AMD EPYC).", "search for a cluster's structures on the learned potential PET-OMat-S v1.0.0 (126 atoms): 722 s on 8 vCPUs (AMD EPYC).", "r²SCAN+rVV10 points of a first look at a cluster, in the DFT code, 8 runs (126 atoms): 91 to 295 s each on 8 vCPUs (AMD EPYC, AMD EPYC 9755, Intel Xeon).", "r²SCAN+rVV10 points of a first look at a cluster (first steps chosen on PET-MAD-S v1.6.0, corrected to them), in the DFT code, 3 runs (126 atoms): 133 to 214 s each on 8 vCPUs (AMD EPYC 9755, Intel Xeon).", "r²SCAN+rVV10 points of a first look at a cluster (first steps chosen on PET-OMat-S v1.0.0, corrected to them), in the DFT code, 2 runs (126 atoms): 145 to 203 s each on 8 vCPUs (AMD EPYC 9755).", "r²SCAN+rVV10 points that relax a cluster, in the DFT code, 3 runs (126 atoms): 159 to 287 s each on 8 vCPUs (AMD EPYC 9755).", "r²SCAN+rVV10 points that relax a cluster (first steps chosen on PET-OMat-S v1.0.0, corrected to them), in the DFT code, 2 runs (126 atoms): 255 to 465 s each on 8 vCPUs (AMD EPYC, AMD EPYC 9755).", "r²SCAN+rVV10 points that relax a cluster, with the search for lower states, in the DFT code, 2 runs (126 atoms): 261 to 512 s each on 16 vCPUs (AMD EPYC, Intel Xeon).", "PBEsol points that relax a cluster, with the search for lower states, in the DFT code, 2 runs (126 atoms): 113 to 203 s each on 16 vCPUs (AMD EPYC, Intel Xeon).", "rev-vdW-DF2 points that relax a cluster, with the search for lower states, in the DFT code, 2 runs (126 atoms): 271 to 336 s each on 16 vCPUs (Intel Xeon, Intel Xeon 6975P-C).", "r²SCAN+rVV10 single points of a cluster lifted off its slab, with the search for lower states, in the DFT code, 2 runs (3 atoms): 148 to 255 s each on 8 vCPUs (AMD EPYC)."]}